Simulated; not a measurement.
{"formula": "LaPt3Ge", "space_group": "P4mm", "property": "plasma frequency and Fermi velocity", "method": {"name": "r²SCAN", "program": "The DFT code and BoltzTraP2 26.3.1", "known_error": "In our tests on 28 metals, its plasma frequencies missed the measured ones by 13% in the median and were mostly too high, most of all in the magnets Fe and FeSn, at 1.7 and 2.6 times the measured."}, "notes": ["BoltzTraP2 interpolated the bands from 486 irreducible k-points. The sums over the Fermi surface are at 300 K, without spin–orbit coupling. The plasma frequency is Drude's, unscreened. All electrons are taken to have one mean free path λ, which isn't calculated. Correlations that make electrons heavier are left out."], "structure": {"cell": {"a": 4.148, "c": 5.624}, "sites": [["La", "1a", 0, 0, 0], ["Pt", "1b", 0.5, 0.5, 0.1359], ["Pt", "2c", 0.5, 0, 0.4722], ["Ge", "1b", 0.5, 0.5, 0.7112]], "relaxed_in": "r²SCAN", "starting_structure": "a guess, made by putting other elements into another crystal's structure, and relaxing or resizing it with learned potentials"}, "values": {"plasma_frequency_eV": 4.4, "rms_fermi_velocity_1e5_m_per_s": 4.77, "resistivity_times_mean_free_path_1e-16_ohm_m2": 13.7, "lowest_plasma_frequency_eV": 3.92, "highest_plasma_frequency_eV": 5.23, "resistivity_times_mean_free_path_along_best_axis_1e-16_ohm_m2": 10.7, "resistivity_times_mean_free_path_along_worst_axis_1e-16_ohm_m2": 15.9}, "ground_state": {"method": "r²SCAN", "program": "dft", "energy_above_hull_meV_per_atom": 0, "magnetic_order": "none"}, "notes_on_the_results": {"notes": ["The plasma frequency is 3.92 eV in the ab plane and 5.23 along c, with a root mean square of 4.40. On their own k-mesh, these sums have 0.63 states per eV and atom at the Fermi level.", "The resistivity times λ is 15.9 × 10⁻¹⁶ Ω m² in the ab plane and 10.7 along c, with a harmonic mean of 13.7."]}, "run_times": {"this_property": ["r²SCAN single point with band energies, 4 runs (5 atoms, 490 k-points): from 16 s (bands at 84 k-points) to 29 s (bands at 320 k-points) on 4 vCPUs (AMD EPYC), summing to 90 s.", "r²SCAN single point with band energies (5 atoms, 490 k-points, bands at 486 k-points): 10 s on 16 vCPUs (AMD EPYC).", "BoltzTraP2, band interpolation and Boltzmann transport, 3 runs (5 atoms, 4 bands): from 6 s (84 irreducible k-points) to 8 s (486 irreducible k-points) on 4 vCPUs (Intel Xeon), summing to 20 s.", "Together these used 10 vCPU-minutes."]}}